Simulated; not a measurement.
{"formula": "FrCmSe4", "space_group": "P4/nbm", "property": "magnetic ordering temperature, exchange couplings and magnons", "method": {"name": "r²SCAN+rVV10 fit to collinear orders' energies, with a classical Monte Carlo", "program": "The DFT code and UppASD 6.0.2", "known_error": "Our tests had too few crystals with such spins to give its error."}, "notes": ["The couplings are from the energies of collinear orders, with the relaxed crystal held. 13 runs were made, in cells of up to 24 atoms. The k-meshes have 12 to 36 points.", "The Curie–Weiss temperature is much rougher than an ordering temperature, and can have the wrong sign where couplings compete.", "With the same couplings, quantum spins S would have mean-field and Curie–Weiss temperatures (S + 1)/S times as large as these classical ones.", "The remaining notes are on the crystal's structure and ground state.", "Nearly all the compounds of Cm and Fr from which the hull is built are copies of like elements' compounds, so a missing competing phase is likelier than usual.", "r²SCAN+rVV10 can choose the wrong magnetic order, or give one to a crystal that really has none."], "caution": "Some of these results are doubtful; see the notes after them.", "values": {"neel_temperature_K": null}, "structure": {"origin_choice": 2, "cell": {"a": 6.342, "c": 9.122}, "sites": [["Fr", "2a", 0.25, 0.25, 0], ["Cm", "2b", 0.25, 0.25, 0.5], ["Se", "8m", 0.1162, 0.8838, 0.3098]], "relaxed_in": "r²SCAN+rVV10", "starting_structure": "a guess, made by putting other elements into another crystal's structure, with its cell estimated from like compounds, by learned potentials and a fit to DFT's volumes"}, "ground_state": {"method": "r²SCAN+rVV10", "program": "dft", "energy_above_hull_meV_per_atom": 0, "magnetic_order": "antiferromagnetic"}, "notes_on_the_results": {"notes": ["Because of the f moments of Cm, none of the figures below is given as a value.", "They are fitted to E = −Σ J e·e over pairs of unit vectors, so a positive J favours parallel spins. There are 4 couplings, out to 9.1 Å, which take in those of longer bonds. Of the couplings, 1 is too small to tell from none, and taken as none. The fit misses the energies by 0.05 meV per spin, where those energies span 12 meV per spin. The spins are Cm 7.0 μB, by the orders' net moments. Spin–orbit coupling is left out, and the functional describes the f moments of Cm badly, so what follows may be far from the truth.", "The chief couplings in meV, each with the first atom's number of such neighbours and how their spins lie: Cm–Cm −3.02 (4 at 4.48 Å, opposed), −0.86 (4 at 6.34 Å, parallel), −0.27 (4 at 8.97 Å, parallel).", "All of one atom's couplings add up to: Cm +7.55 meV. In such a sum each counts as positive where it favours this order. In the model, parallel spins lie 12 meV per spin above this order, with the structure held.", "In the model this order is stable against every small turn, so no spiral, canting or other order lies lower.", "In a classical Monte Carlo (UppASD) it orders at 4.6 K, against 29 K in mean field. In one direction its order has next to no stiffness, since its layers or chains are hardly coupled or since couplings cancel, and a lone layer or chain of such spins never quite orders. So the Monte Carlo's figure is only an estimate: the temperature at which the order spreads across the finite sample that was simulated, or across one of its layers. Whether and where the real crystal orders would depend on its anisotropy and on quantum fluctuations, which are left out. Couplings that oppose this order cancel 37% of those that favour it. The Monte Carlo's figure is sensitive to errors in that share. The Curie–Weiss temperature is −64 K for these classical spins.", "Magnons, by UppASD's linear spin-wave theory without anisotropy: their band is 1.8 meV wide, and long waves travel at 0.45 km/s in the fastest direction. The long waves' speed in the slowest direction couldn't be settled. But the long waves depend too much on distant couplings for that to be given as a value.", "The remaining notes are on the crystal's structure and ground state.", "At its size, the gap in r²SCAN+rVV10 is typically 20 to 40% too narrow, by our tests, and can be under half the real one."]}, "run_times": {"this_property": ["r²SCAN+rVV10 single point, 8 runs (spin-polarised): from 86 s (12 atoms, 36 k-points) to 5.5 min (24 atoms, 12 k-points) on 4 vCPUs (Intel Xeon), summing to 26 min.", "r²SCAN+rVV10 single point, 5 runs (24 atoms, spin-polarised): from 39 s (12 k-points) to 81 s (16 k-points) on 16 vCPUs (Intel Xeon), summing to 5.1 min.", "UppASD, classical Heisenberg Monte Carlo temperature scan with the model's ground state and spin waves (2 spins and 12 couplings per cell, supercells of some thousands of spins): 33 s on 16 vCPUs (AMD EPYC).", "Together these used 3.3 vCPU-hours."]}}